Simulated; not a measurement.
{"formula": "Bi7Nb3O18", "space_group": "P1", "property": "Bader charges", "method": {"name": "r²SCAN, with Bader's analysis of the density", "program": "our DFT code", "known_error": "In our tests on over 100 crystals, our DFT code's and VASP's mean charges of an element differed by 0.01 e in the median, and by about 0.3 e at most, in perchlorates, where our DFT code's match a calculation with all the electrons."}, "notes": ["Sites are numbered by element in the order of the structure's list, and are given only where an element's atoms differ by 0.05 e or more.", "A Bader charge is not an oxidation state: in a salt it's usually smaller, and in an alloy it also counts how the atoms share the space.", "Our own script averages the atoms' charges, and gives any maximum of the density on a bond between two like atoms of a non-metal or metalloid to those atoms.", "The values leave out spin–orbit coupling."], "values": {"mean_charges_e": {"Bi": 1.97, "Nb": 2.87, "O": -1.25}, "charges_of_unlike_sites_e": {"Bi1": 1.98, "Bi2": 2.01, "Bi3": 1.99, "Bi4": 2.0, "Bi5": 2.0, "Bi6": 1.97, "Bi7": 1.94, "Bi8": 1.94, "Bi9": 2.01, "Bi10": 1.98, "Bi11": 1.97, "Bi12": 1.91, "Bi13": 1.91, "Bi14": 1.98, "O1": -1.27, "O2": -1.27, "O3": -1.28, "O4": -1.27, "O5": -1.23, "O6": -1.27, "O7": -1.26, "O8": -1.25, "O9": -1.27, "O10": -1.19, "O11": -1.26, "O12": -1.18, "O13": -1.28, "O14": -1.26, "O15": -1.27, "O16": -1.27, "O17": -1.22, "O18": -1.24, "O19": -1.27, "O20": -1.27, "O21": -1.24, "O22": -1.2, "O23": -1.24, "O24": -1.17, "O25": -1.21, "O26": -1.25, "O27": -1.25, "O28": -1.28, "O29": -1.25, "O30": -1.24, "O31": -1.25, "O32": -1.26, "O33": -1.21, "O34": -1.22, "O35": -1.23, "O36": -1.25}, "mean_basin_volumes_Å3": {"Bi": 18.8, "Nb": 9.1, "O": 14.0}}, "structure": {"cell": {"a": 6.668, "b": 7.623, "c": 16.656, "alpha": 103.24, "beta": 94.14, "gamma": 89.88}, "sites": [["Bi", "1a", 0, 0, 0], ["Bi", "1a", 0.0015, 0.4763, 0.9748], ["Bi", "1a", 0.1232, 0.5371, 0.6171], ["Bi", "1a", 0.1406, 0.034, 0.585], ["Bi", "1a", 0.2925, 0.9032, 0.7952], ["Bi", "1a", 0.3558, 0.3866, 0.7932], ["Bi", "1a", 0.4653, 0.7543, 0.0148], ["Bi", "1a", 0.4717, 0.2506, 0.0156], ["Bi", "1a", 0.6207, 0.8027, 0.6151], ["Bi", "1a", 0.6341, 0.2884, 0.5858], ["Bi", "1a", 0.6558, 0.0942, 0.1995], ["Bi", "1a", 0.7116, 0.5876, 0.1878], ["Bi", "1a", 0.9094, 0.7052, 0.4107], ["Bi", "1a", 0.9807, 0.2176, 0.4032], ["Nb", "1a", 0.1827, 0.8373, 0.1869], ["Nb", "1a", 0.1871, 0.3336, 0.1899], ["Nb", "1a", 0.4289, 0.4612, 0.4153], ["Nb", "1a", 0.4283, 0.9552, 0.409], ["Nb", "1a", 0.828, 0.6408, 0.7931], ["Nb", "1a", 0.832, 0.1337, 0.7889], ["O", "1a", 0.1171, 0.5028, 0.4337], ["O", "1a", 0.1224, 0.9274, 0.4429], ["O", "1a", 0.1278, 0.5774, 0.7581], ["O", "1a", 0.1327, 0.1736, 0.7752], ["O", "1a", 0.1322, 0.5953, 0.1989], ["O", "1a", 0.1592, 0.312, 0.0578], ["O", "1a", 0.1628, 0.7367, 0.0595], ["O", "1a", 0.2405, 0.0745, 0.1568], ["O", "1a", 0.2865, 0.8257, 0.6622], ["O", "1a", 0.3016, 0.9282, 0.2965], ["O", "1a", 0.3054, 0.9779, 0.9635], ["O", "1a", 0.3088, 0.3613, 0.2959], ["O", "1a", 0.3125, 0.4678, 0.9316], ["O", "1a", 0.3326, 0.3179, 0.644], ["O", "1a", 0.3511, 0.217, 0.4355], ["O", "1a", 0.4593, 0.9723, 0.5348], ["O", "1a", 0.4656, 0.6941, 0.39], ["O", "1a", 0.4696, 0.562, 0.5333], ["O", "1a", 0.4891, 0.3628, 0.1545], ["O", "1a", 0.4911, 0.7858, 0.1557], ["O", "1a", 0.5519, 0.0939, 0.8005], ["O", "1a", 0.5569, 0.6995, 0.7945], ["O", "1a", 0.6403, 0.0342, 0.0708], ["O", "1a", 0.6926, 1.0045, 0.3986], ["O", "1a", 0.6964, 0.3936, 0.3994], ["O", "1a", 0.7347, 0.5231, 0.0625], ["O", "1a", 0.7759, 0.1363, 0.6702], ["O", "1a", 0.7879, 0.5348, 0.6638], ["O", "1a", 0.8018, 0.4079, 0.8187], ["O", "1a", 0.8816, 0.7772, 0.5374], ["O", "1a", 0.8963, 0.8797, 0.7609], ["O", "1a", 0.9068, 0.1592, 0.9102], ["O", "1a", 0.9094, 0.8968, 0.1963], ["O", "1a", 0.9101, 0.2941, 0.2004], ["O", "1a", 0.9254, 0.7499, 0.9043], ["O", "1a", 0.9693, 0.2602, 0.5312]], "relaxed_in": "r²SCAN", "starting_structure": "a guess, made by putting other elements into another crystal's structure, and relaxing or resizing it with learned potentials"}, "ground_state": {"method": "r²SCAN", "program": "our DFT code", "energy_above_hull_meV_per_atom": 1, "magnetic_order": "none"}, "notes_on_the_results": {"notes": ["The remaining notes are on the crystal's structure and ground state.", "Without spin–orbit coupling, a wide gap in r²SCAN of an oxide of Bi is typically within about 10% of the measured edge of absorption."]}, "run_times": {"this_property": ["Our DFT code, r²SCAN single point with Bader charges (56 atoms, 48 k-points): 99 s on 16 vCPUs (AMD EPYC)."]}}